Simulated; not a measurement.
{"formula": "VGe2", "space_group": "P6_422", "property": "plasma frequency and Fermi velocity", "method": {"name": "r²SCAN", "program": "The DFT code and BoltzTraP2 26.3.1", "known_error": "In our tests on 28 metals, its plasma frequencies missed the measured ones by 13% in the median and were mostly too high, most of all in the magnets Fe and FeSn, at 1.7 and 2.6 times the measured."}, "notes": ["BoltzTraP2 interpolated the bands from 144 irreducible k-points. The sums over the Fermi surface are at 300 K, without spin–orbit coupling. The plasma frequency is Drude's, unscreened. All electrons are taken to have one mean free path λ, which isn't calculated. Correlations that make electrons heavier are left out.", "These are the figures of the magnetic order that is given, and can change much with that order."], "caution": "The crystal's structure or ground state is in some doubt; see the notes after the results.", "structure": {"cell": {"a": 4.775, "c": 6.582}, "sites": [["V", "3c", 0.5, 0, 0], ["Ge", "6i", 0.1662, 0.3324, 0]], "relaxed_in": "r²SCAN", "starting_structure": "a guess, made by putting other elements into another crystal's structure, and relaxing or resizing it with learned potentials"}, "values": {"plasma_frequency_eV": 2.78, "rms_fermi_velocity_1e5_m_per_s": 3.45, "resistivity_times_mean_free_path_1e-16_ohm_m2": 26.1, "lowest_plasma_frequency_eV": 2.64, "highest_plasma_frequency_eV": 3.03, "resistivity_times_mean_free_path_along_best_axis_1e-16_ohm_m2": 23.9, "resistivity_times_mean_free_path_along_worst_axis_1e-16_ohm_m2": 27.3, "spin_polarisation_of_current_percent": -46}, "ground_state": {"method": "r²SCAN", "program": "dft", "energy_above_hull_meV_per_atom": 95, "magnetic_order": "ferromagnetic"}, "notes_on_the_results": {"notes": ["The plasma frequency is 2.64 eV in the ab plane and 3.03 along c, with a root mean square of 2.78.", "The resistivity times λ is 27.3 × 10⁻¹⁶ Ω m² in the ab plane and 23.9 along c, with a harmonic mean of 26.1.", "The mean plasma frequency is 1.44 eV for the majority spin and 2.37 eV for the minority spin, which add in squares. In these sums the two spins have 0.24 and 0.12 states per eV and atom, with root-mean-square velocities of 2.21 and 5.07 × 10⁵ m/s. With one relaxation time, the current's spin polarisation is 46%, in favour of the minority spin.", "The remaining notes are on the crystal's structure and ground state.", "Learned potentials relaxed some other structures of this formula and put them higher, and DFT didn't calculate them, so one may still be lower.", "DFT often gives a metal weak moments that the real one lacks, so this one's may not be real."]}, "run_times": {"this_property": ["r²SCAN single point with band energies, 3 runs (9 atoms, 864 k-points, spin-polarised): from 15 s (bands at 56 k-points) to 33 s (bands at 320 k-points) on 16 vCPUs (AMD EPYC), summing to 71 s.", "BoltzTraP2, band interpolation and Boltzmann transport, 2 runs (9 atoms): 7 s (8 bands, 56 irreducible k-points) and 8 s (9 bands, 144 irreducible k-points) on 4 vCPUs (AMD EPYC).", "Together these used 20 vCPU-minutes."]}}